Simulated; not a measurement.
{"formula": "Ba5Sb3Cl", "space_group": "P6_3/mcm", "property": "orbital make-up of the electronic states", "method": {"name": "r²SCAN+rVV10, with Löwdin's projections of the states", "program": "our DFT code", "known_error": "In our tests on 61 crystals, our DFT code and VASP agreed within 0.05 eV on a centre and 1 point on a share nine times in ten, but another choice of orbitals often changes a share by 10 to 60% of itself, and typically moves a centre by 0.1 eV, or by 0.3 for an early metal's d and 0.7 for a metal's p."}, "notes": ["Our DFT code projects the states on free atoms' orbitals, made orthogonal by Löwdin's method, and our own script averages over energy, so counts and shares are approximate.", "A shell's centre is the mean energy of the middle 80% of its filled states, over all its element's atoms, and its marks are the means around their 10% and 90% points. Its count includes its share of the bonds, so a formally empty shell has one too.", "Energies are from the valence-band top, and states are counted down to −17 eV. A shell may have gaps between its marks, so its centre is a mean and needn't be a level. Weight in a distant band can pull a mark far out, and the centre too.", "The shares of the highest filled and the lowest empty state are means over any states that are degenerate with them. Those within 0.3 eV can differ, since a flatter band nearby can outweigh that state.", "The rest of the states lies in shells that aren't named, such as most elements' outer s, or in no orbital, as between the atoms. Most metals' empty p shells aren't projected on, so their neighbours' counts and shares take in part of that weight.", "The empty d shell of Ba is projected on for the shares, and not for the counts.", "The d shell of Ba is wide enough to take in part of the neighbours' states, so its weight in the filled states can be too high.", "These states are calculated without spin–orbit coupling, which would split Ba 5p and Sb 5p.", "The remaining notes are on the crystal's structure and ground state.", "Without spin–orbit coupling, a narrow gap in r²SCAN+rVV10 of a compound of Sb, Te, Hg or Tl can be too wide as well as too narrow."], "structure": {"cell": {"a": 10.088, "c": 7.743}, "sites": [["Ba", "4d", "1/3", "2/3", 0], ["Ba", "6g", 0.2572, 0, 0.25], ["Sb", "6g", 0.6091, 0, 0.25], ["Cl", "2b", 0, 0, 0]], "relaxed_in": "r²SCAN+rVV10", "starting_structure": "a guess, made by putting other elements into another crystal's structure, and relaxing or resizing it with learned potentials"}, "values": {"filled_shells": {"Ba 5p": {"electrons_per_atom": 6.0, "centre_eV": -14.1, "lower_mark_eV": -14.4, "upper_mark_eV": -13.9}, "Sb 5s": {"electrons_per_atom": 1.8, "centre_eV": -8.35, "lower_mark_eV": -8.6, "upper_mark_eV": -8.2}, "Sb 5p": {"electrons_per_atom": 4.9, "centre_eV": -1.56, "lower_mark_eV": -2.3, "upper_mark_eV": -0.9}, "Cl 3p": {"electrons_per_atom": 5.8, "centre_eV": -5.67, "lower_mark_eV": -6.0, "upper_mark_eV": -5.4}}, "shares_within_0.3_eV_of_the_valence_band_top_percent": {"Sb 5p": 78, "Ba 5d": 18, "Cl 3p": 1, "the rest": 4}, "shares_within_0.3_eV_of_the_conduction_band_bottom_percent": {"Ba 5d": 85, "Sb 5p": 6, "Sb 5s": 1, "the rest": 8}, "shares_of_the_highest_filled_state_percent": {"Sb 5p": 91, "Ba 5d": 5, "Cl 3p": 1, "the rest": 4}, "shares_of_the_lowest_empty_state_percent": {"Ba 5d": 88, "Sb 5p": 3, "Sb 5s": 1, "the rest": 7}}, "ground_state": {"method": "r²SCAN+rVV10", "program": "our DFT code", "energy_above_hull_meV_per_atom": 0, "magnetic_order": "none"}, "notes_on_the_results": {"notes": ["The highest energy at which Ba 5p holds most of the states is −13.77 eV, and the next band begins 4.90 eV above that."]}, "run_times": {"this_property": ["Our DFT code, r²SCAN+rVV10 single point with density of states, 2 runs (18 atoms, 4×4×4 k-mesh, 7×7×7 k-mesh for the density of states): 39 to 45 s each on 16 vCPUs (Intel Xeon).", "Of these, the runs added for the analysis of the shells (methods run: r²SCAN+rVV10) used 12 vCPU-minutes.", "Of these, the runs added for the analysis of the band edges (methods run: r²SCAN+rVV10) used 10 vCPU-minutes.", "A calculation may also rest on runs that weren't added for it."]}}